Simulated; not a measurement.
{"formula": "BiMgO3", "space_group": "R-3", "property": "infrared spectrum", "method": {"name": "r²SCAN, from the harmonic vibrations at Γ and the Born charges", "program": "dft", "known_error": "In our tests of r²SCAN on 200 measured infrared and Raman lines of 41 crystals, half of the frequencies were within 1.6% and nine in ten within 7%, soft ones worst, but no intensity was compared with a measurement."}, "notes": ["By symmetry, the optical modes are 4Ag + 4Eg, seen in Raman spectra alone; and 5Au + 5Eu, seen in infrared spectra alone.", "Only a few kinds of bond are examined in naming a mode's motion, so it may also stretch others.", "The lines are at their harmonic, transverse frequencies. Stability away from Γ wasn't calculated. Intensities are areas, averaged over directions and for a mole of the formula as it's written. A relative one has the largest as 100, and is null where symmetry forbids the line. Brackets give the direction of the field that is absorbed. Only the main shares of the kinetic energy are given.", "The values leave out spin–orbit coupling.", "The remaining notes are on the crystal's structure and ground state.", "The gap in r²SCAN is typically 20 to 30% too narrow, by our tests."], "caution": "The crystal's structure or ground state is in some doubt; see the notes after the results.", "structure": {"cell": {"a": 5.568, "c": 15.047}, "sites": [["Bi", "3a", 0, 0, 0], ["Bi", "3b", 0, 0, 0.5], ["Mg", "6c", 0, 0, 0.1986], ["O", "18f", 0.0157, 0.2981, 0.9088]], "relaxed_in": "r²SCAN", "starting_structure": "a guess, made by putting other elements into another crystal's structure, and relaxing or resizing it with learned potentials"}, "values": {"infrared_active_lines": 10, "strongest_line_cm-1": 371, "its_intensity_km_per_mol": 1501, "total_intensity_km_per_mol": 4589, "highest_polar_longitudinal_frequency_cm-1": 632, "lines": [{"frequency_cm-1": 96, "symmetry": "Au (∥ c)", "relative_intensity": 0, "raman_active": false, "kinetic_energy": "Bi 76%, Mg 15%"}, {"frequency_cm-1": 120, "symmetry": "Eu (⊥ c)", "relative_intensity": 23, "raman_active": false, "kinetic_energy": "Bi 81%, O 19%"}, {"frequency_cm-1": 176, "symmetry": "Eu (⊥ c)", "relative_intensity": 8, "raman_active": false, "kinetic_energy": "O 72%, Bi 16%", "motion": "stretches Mg–O"}, {"frequency_cm-1": 212, "symmetry": "Au (∥ c)", "relative_intensity": 21, "raman_active": false, "kinetic_energy": "O 81%", "motion": "stretches Mg–O"}, {"frequency_cm-1": 218, "symmetry": "Eg", "relative_intensity": null, "raman_active": true, "kinetic_energy": "O 88%", "motion": "stretches Mg–O"}, {"frequency_cm-1": 227, "symmetry": "Ag", "relative_intensity": null, "raman_active": true, "kinetic_energy": "Mg 93%", "motion": "stretches Mg–O"}, {"frequency_cm-1": 248, "symmetry": "Eu (⊥ c)", "relative_intensity": 12, "raman_active": false, "kinetic_energy": "O 42%, Mg 34%, Bi 24%"}, {"frequency_cm-1": 274, "symmetry": "Au (∥ c)", "relative_intensity": 31, "raman_active": false, "kinetic_energy": "O 69%, Bi 22%", "motion": "stretches Bi–O"}, {"frequency_cm-1": 324, "symmetry": "Au (∥ c)", "relative_intensity": 12, "raman_active": false, "kinetic_energy": "Mg 51%, O 28%, Bi 21%"}, {"frequency_cm-1": 346, "symmetry": "Eg", "relative_intensity": null, "raman_active": true, "kinetic_energy": "Mg 74%, O 26%"}, {"frequency_cm-1": 371, "symmetry": "Ag", "relative_intensity": null, "raman_active": true, "kinetic_energy": "O 100%"}, {"frequency_cm-1": 371, "symmetry": "Eu (⊥ c)", "relative_intensity": 100, "raman_active": false, "kinetic_energy": "O 62%, Mg 34%", "motion": "stretches Bi–O"}, {"frequency_cm-1": 390, "symmetry": "Ag", "relative_intensity": null, "raman_active": true, "kinetic_energy": "O 94%"}, {"frequency_cm-1": 423, "symmetry": "Eg", "relative_intensity": null, "raman_active": true, "kinetic_energy": "O 88%", "motion": "stretches Bi–O"}, {"frequency_cm-1": 496, "symmetry": "Eu (⊥ c)", "relative_intensity": 65, "raman_active": false, "kinetic_energy": "O 87%", "motion": "stretches Mg–O and Bi–O"}, {"frequency_cm-1": 530, "symmetry": "Eg", "relative_intensity": null, "raman_active": true, "kinetic_energy": "O 98%", "motion": "stretches Bi–O and Mg–O"}, {"frequency_cm-1": 548, "symmetry": "Au (∥ c)", "relative_intensity": 33, "raman_active": false, "kinetic_energy": "O 96%", "motion": "stretches Bi–O"}, {"frequency_cm-1": 586, "symmetry": "Ag", "relative_intensity": null, "raman_active": true, "kinetic_energy": "O 100%", "motion": "stretches Bi–O"}]}, "ground_state": {"method": "r²SCAN", "program": "dft", "energy_above_hull_meV_per_atom": 99, "magnetic_order": "none"}, "notes_on_the_results": {"notes": ["The Born charges, as means over directions and each element's atoms, are 5.03 for Bi, 2.08 for Mg and −2.37 for O. A line's dipole needn't follow from the mean Born charges, since their principal values run from 4.03 to 6.37 for Bi and from −3.81 to −1.46 for O.", "The remaining notes are on the crystal's structure and ground state.", "Learned potentials relaxed some other structures of this formula and put them higher, and DFT didn't calculate them, so one may still be lower."]}, "run_times": {"this_property": ["r²SCAN DFPT Γ-point phonons, permittivity and Born charges with their ground state (10 atoms, 196 k-points, further k-points of its own for the field's response): 53 s on 16 vCPUs (Intel Xeon)."]}}